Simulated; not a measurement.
{"material": "Fm-3m LaP(100) on P6₃mc CdSe(10-10)", "family": "junctions of semiconductors and insulators", "design": {"substrate": "CdSe", "film": "LaP", "fit": 1}, "method": "One abrupt interface between two stoichiometric slabs in vacuum, at 0 K, with the film strained to the substrate. Indices are on the axes of each space group's standard setting. Each crystal was relaxed beforehand in r²SCAN+rVV10 in VASP. The learned potential PET-MAD ranked its faces and endings, and with D3 chose the arrangement, and but for magnetic metals and some other magnets set the film's thinning and inner displacements and each slab's far face, which DFT holds as they are. r²SCAN+rVV10 in our DFT code (PAW, 480 eV, dipole correction) relaxed up to 6 Å on each side of the interface, and the same atoms of each slab alone, for up to three pairs of endings. The values are those of the pair with the highest work of separation less the cost of its two cuts, which is the potential's less what the bare slabs gain in DFT. Band edges are those of the unstrained bulk crystals in HSE06, plus any spin–orbit shift from r²SCAN in VASP, lined up by the atoms' potentials in each slab's middle, and followed to the interface along any field there.", "check_against_measurements": {"summary": "The valence offsets were compared with published measurements on 103 pairs, whatever face was measured, and the conduction offsets on 40, many of them derived from measured gaps. They were 0.91 and 0.93 eV off (root mean square). Half of the valence offsets were within 0.38 eV, but 19 missed by over 1 eV, and the worst by 3.9 eV. Sorted afterwards, those with a face that is said to be made neutral by a partly filled plane, or with a warning of a field, did no better than predicting no change, and those with a gap of over 6 eV were about 1.2 eV off. The work and the dipole are unchecked. About a fifth of the library was added after this comparison: most of its magnets, ordered alloys and semimetals, every crystal of over 24 atoms, and those with Pr, Nd or a noble gas.", "properties": {"valence offset": {"bar": "missed, with a mean error in a change of 0.92 eV, against a bar of 0.35 and 1.76 for predicting no change", "least_change_taken_as_resolved": "0.95 eV"}, "conduction offset": {"bar": "missed, with a mean error in a change of 0.70 eV, against a bar of 0.35 and 1.42 for predicting no change", "least_change_taken_as_resolved": "0.95 eV"}}}, "known_limit": "Our DFT code often warns that a k-mesh, which is shifted off Γ, lacks the crystal's symmetry. For 107 bulk crystals with that warning, the HSE06 gaps were within 0.1 eV of VASP's. Its effect on the slabs is untested.", "warnings": ["Nothing tests how far the two crystals would react in time, or whether this interface could be grown. Other faces, endings or oxygen contents can give very different values."], "caution": "Some of these results are doubtful; see the notes after them.", "substrate": {"formula": "CdSe", "space_group": "P6_3mc", "lattice_lengths_A": [4.328, 4.328, 7.049], "face": "(10-10)", "cells_in_the_ending": 1, "outer_planes_before_relaxing": "CdSe, CdSe at 1.2 Å", "on_the_relaxed_bare_face": "each element's outermost atom lies at a depth of 0.0 Å for Se and 0.8 Å for Cd", "hse06_gap_eV": 1.46, "r2scan_rvv10_gap_without_spin_orbit_coupling_eV": 1.08, "spin_orbit_coupling_included": true, "bare_ionisation_energy_eV": 6.23, "bare_electron_affinity_eV": 4.77}, "film": {"formula": "LaP", "space_group": "Fm-3m", "lattice_lengths_A": [6.05, 6.05, 6.05], "face": "(100)", "cells_in_the_ending": 1, "outer_planes_before_relaxing": "LaP, LaP at 3.0 Å", "on_the_relaxed_bare_face": "each element's outermost atom lies at a depth of 0.0 Å for P and 0.0 Å for La", "note": "The lattice lengths are the unstrained crystal's, and the bare levels the strained film's.", "hse06_gap_eV": 0.07, "r2scan_rvv10_gap_without_spin_orbit_coupling_eV": 0.05, "spin_orbit_coupling_included": true, "bare_ionisation_energy_eV": 3.98, "bare_electron_affinity_eV": 3.91}, "fit": "5 cells of LaP(100) on 3 of CdSe(10-10), with [011] along [1-210], in 91.5 Å² and 152 atoms; the film is strained by +1.2% and −1.1% in the plane and +0.3% along its normal", "values": {"valence_offset_eV": 0.92, "conduction_offset_eV": -0.47, "work_of_separation_J_per_m2": 0.73, "shortest_distance_across_A": 2.6, "interface_dipole_eV": -1.33, "alignment": "straddling (type I), with the lower conduction edge in LaP and the higher valence edge in LaP"}, "standard_errors": {}, "definitions": {"valence_offset_eV": "The film's valence edge less the substrate's.", "conduction_offset_eV": "The film's conduction edge less the substrate's.", "work_of_separation_J_per_m2": "The energy to part the interface into two relaxed slabs, with the film still strained.", "shortest_distance_across_A": "The shortest distance between an atom of the substrate and one of the film.", "interface_dipole_eV": "How far joining raises the film's levels against the substrate's, from where a common vacuum level puts them."}, "search": ["the learned potential PET-MAD, with D3's dispersion, relaxed 32 placings, and has a work of separation of 0.75 J/m² for this one", "CdSe ends, before relaxing and in one cell of its face, in CdSe, CdSe at 1.2 Å", "LaP ends, before relaxing and in one cell of its face, in LaP, LaP at 3.0 Å"], "other_endings": [], "bonding": "shortest distance across 2.60 Å (P–Cd, the film's atom first); contacts within 1.17 times their covalent radii and 0.7 Å of both atoms' shortest: P–Cd 3.3 per nm² at 2.60–2.63 Å, La–Se 5.5 per nm² at 3.07–3.70 Å", "structure": {"cell_A": [[4.328, 0.0, 0.0], [0.0, 21.146, 0.0], [0.0, 0.0, 57.6]], "symbols": "Cd Se Cd Se Cd Se Cd Se Cd Se Cd Se Cd Se Cd Se Cd Se Cd Se Cd Se Cd Se Cd Se Cd Se Cd Se Cd Se Cd Se Cd Se Cd Se Cd Se Cd Se Cd Se Cd Se Cd Se Cd Se Cd Se Cd Se Cd Se Cd Se Cd Se Cd Se Cd Se Cd Se Cd Se Cd Se Cd Se La P La P La P La P La P La P La P La P La P La P La P La P La P La P La P La P La P La P La P La P La P La P La P La P La P La P La P La P La P La P La P La P La P La P La P La P La P La P La P La P", "substrate_atoms": 72, "positions_from_the_learned_potential_A": [[2.17, 6.54, 7.73], [2.16, 4.15, 6.9], [0.0, 3.52, 8.25], [0.0, 0.8, 8.36], [0.0, 7.0, 10.88], [4.33, 4.35, 10.8], [2.16, 3.52, 12.08], [2.16, 0.87, 12.08], [2.16, 7.05, 14.58], [2.16, 4.39, 14.58], [0.0, 3.52, 15.83], [0.0, 0.87, 15.83], [4.33, 7.05, 18.32], [4.33, 4.39, 18.32], [2.16, 3.52, 19.57], [2.16, 0.87, 19.57], [2.16, 7.05, 22.07], [2.16, 4.39, 22.07], [0.0, 3.41, 23.18], [0.04, 0.82, 23.31], [0.02, 6.83, 25.4], [4.03, 4.26, 25.69], [1.82, 3.94, 27.15], [2.7, 1.13, 27.12], [2.17, 13.58, 7.73], [2.16, 11.2, 6.9], [0.0, 10.57, 8.25], [0.0, 7.85, 8.36], [0.0, 14.05, 10.88], [4.33, 11.4, 10.8], [2.16, 10.57, 12.08], [2.16, 7.92, 12.08], [2.16, 14.1, 14.58], [2.16, 11.44, 14.58], [0.0, 10.57, 15.83], [0.0, 7.92, 15.83], [4.33, 14.1, 18.32], [4.33, 11.44, 18.32], [2.16, 10.57, 19.57], [2.16, 7.92, 19.57], [2.16, 14.1, 22.07], [2.16, 11.44, 22.07], [4.32, 10.72, 23.44], [0.01, 8.06, 23.15], [0.12, 14.01, 25.77], [3.88, 11.36, 26.06], [1.57, 10.06, 27.15], [2.19, 7.53, 26.75], [2.17, 20.63, 7.73], [2.16, 18.25, 6.9], [0.0, 17.62, 8.25], [0.0, 14.9, 8.36], [0.0, 21.1, 10.88], [4.33, 18.45, 10.8], [2.16, 17.62, 12.08], [2.16, 14.97, 12.08], [2.16, 21.14, 14.58], [2.16, 18.49, 14.58], [0.0, 17.62, 15.83], [0.0, 14.97, 15.83], [4.33, 21.14, 18.32], [4.33, 18.49, 18.32], [2.16, 17.62, 19.57], [2.16, 14.97, 19.57], [2.16, 21.14, 22.07], [2.16, 18.49, 22.07], [4.32, 17.67, 23.4], [0.01, 14.98, 23.31], [0.53, 0.3, 25.86], [4.07, 18.8, 25.87], [1.83, 17.75, 27.06], [2.28, 15.14, 26.78], [1.31, 13.46, 50.65], [3.47, 15.57, 50.7], [3.48, 15.57, 47.71], [1.31, 13.45, 47.74], [1.31, 13.45, 44.73], [3.48, 15.56, 44.73], [3.48, 15.56, 41.7], [1.31, 13.45, 41.7], [1.31, 13.45, 38.66], [3.48, 15.56, 38.66], [3.48, 15.56, 35.63], [1.31, 13.45, 35.63], [1.32, 13.48, 32.66], [3.47, 15.59, 32.59], [3.49, 15.53, 29.57], [1.29, 13.43, 29.78], [1.31, 9.23, 50.65], [3.47, 11.34, 50.7], [3.48, 11.34, 47.71], [1.31, 9.22, 47.74], [1.31, 9.22, 44.73], [3.48, 11.33, 44.73], [3.48, 11.33, 41.7], [1.31, 9.22, 41.7], [1.31, 9.22, 38.66], [3.48, 11.33, 38.66], [3.48, 11.33, 35.63], [1.31, 9.22, 35.63], [1.33, 9.23, 32.63], [3.48, 11.33, 32.66], [3.53, 11.46, 29.74], [1.32, 9.35, 29.69], [1.31, 5.0, 50.65], [3.47, 7.11, 50.7], [3.48, 7.11, 47.71], [1.31, 4.99, 47.74], [1.31, 4.99, 44.73], [3.48, 7.1, 44.73], [3.48, 7.1, 41.7], [1.31, 4.99, 41.7], [1.31, 4.99, 38.66], [3.48, 7.1, 38.66], [3.48, 7.1, 35.63], [1.31, 4.99, 35.63], [1.32, 4.99, 32.62], [3.48, 7.1, 32.5], [3.53, 7.11, 29.48], [1.36, 4.87, 29.56], [1.31, 0.77, 50.65], [3.47, 2.88, 50.7], [3.48, 2.88, 47.71], [1.31, 0.76, 47.74], [1.31, 0.76, 44.73], [3.48, 2.87, 44.73], [3.48, 2.87, 41.7], [1.31, 0.76, 41.7], [1.31, 0.76, 38.66], [3.48, 2.87, 38.66], [3.48, 2.87, 35.63], [1.31, 0.76, 35.63], [1.3, 0.73, 32.72], [3.46, 2.9, 32.67], [3.49, 2.73, 29.76], [1.17, 0.71, 29.95], [1.31, 17.69, 50.65], [3.47, 19.8, 50.7], [3.48, 19.8, 47.71], [1.31, 17.68, 47.74], [1.31, 17.68, 44.73], [3.48, 19.79, 44.73], [3.48, 19.79, 41.7], [1.31, 17.68, 41.7], [1.31, 17.68, 38.66], [3.48, 19.79, 38.66], [3.48, 19.79, 35.63], [1.31, 17.68, 35.63], [1.31, 17.69, 32.6], [3.45, 19.77, 32.61], [3.42, 19.92, 29.57], [1.33, 17.75, 29.63]], "relaxed_positions_A": [[2.17, 6.54, 7.73], [2.16, 4.15, 6.9], [0.0, 3.52, 8.25], [0.0, 0.8, 8.36], [0.0, 7.0, 10.88], [4.33, 4.35, 10.8], [2.16, 3.52, 12.08], [2.16, 0.87, 12.08], [2.16, 7.05, 14.58], [2.16, 4.39, 14.58], [0.0, 3.52, 15.83], [0.0, 0.87, 15.83], [4.33, 7.05, 18.32], [4.33, 4.39, 18.32], [2.16, 3.52, 19.57], [2.16, 0.87, 19.57], [2.16, 7.05, 22.07], [2.16, 4.39, 22.07], [0.01, 3.4, 23.19], [0.04, 0.81, 23.3], [0.01, 6.84, 25.39], [4.02, 4.27, 25.67], [1.8, 3.95, 27.15], [2.68, 1.14, 27.1], [2.17, 13.58, 7.73], [2.16, 11.2, 6.9], [0.0, 10.57, 8.25], [0.0, 7.85, 8.36], [0.0, 14.05, 10.88], [4.33, 11.4, 10.8], [2.16, 10.57, 12.08], [2.16, 7.92, 12.08], [2.16, 14.1, 14.58], [2.16, 11.44, 14.58], [0.0, 10.57, 15.83], [0.0, 7.92, 15.83], [4.33, 14.1, 18.32], [4.33, 11.44, 18.32], [2.16, 10.57, 19.57], [2.16, 7.92, 19.57], [2.16, 14.1, 22.07], [2.16, 11.44, 22.07], [4.32, 10.72, 23.45], [0.01, 8.07, 23.12], [0.1, 14.01, 25.78], [3.88, 11.36, 26.06], [1.59, 10.07, 27.15], [2.18, 7.53, 26.72], [2.17, 20.63, 7.73], [2.16, 18.25, 6.9], [0.0, 17.62, 8.25], [0.0, 14.9, 8.36], [0.0, 21.1, 10.88], [4.33, 18.45, 10.8], [2.16, 17.62, 12.08], [2.16, 14.97, 12.08], [2.16, 21.14, 14.58], [2.16, 18.49, 14.58], [0.0, 17.62, 15.83], [0.0, 14.97, 15.83], [4.33, 21.14, 18.32], [4.33, 18.49, 18.32], [2.16, 17.62, 19.57], [2.16, 14.97, 19.57], [2.16, 21.14, 22.07], [2.16, 18.49, 22.07], [4.32, 17.67, 23.42], [0.01, 14.98, 23.3], [0.5, 0.3, 25.87], [4.05, 18.8, 25.86], [1.81, 17.74, 27.06], [2.26, 15.13, 26.77], [1.32, 13.47, 50.7], [3.48, 15.58, 50.75], [3.49, 15.58, 47.76], [1.32, 13.46, 47.79], [1.32, 13.45, 44.78], [3.49, 15.57, 44.78], [3.49, 15.57, 41.75], [1.32, 13.45, 41.75], [1.32, 13.45, 38.72], [3.49, 15.57, 38.72], [3.49, 15.57, 35.68], [1.32, 13.45, 35.68], [1.34, 13.49, 32.69], [3.48, 15.59, 32.62], [3.49, 15.53, 29.56], [1.3, 13.43, 29.79], [1.32, 9.24, 50.7], [3.48, 11.35, 50.75], [3.49, 11.35, 47.76], [1.32, 9.23, 47.79], [1.32, 9.23, 44.78], [3.49, 11.34, 44.78], [3.49, 11.34, 41.75], [1.32, 9.23, 41.75], [1.32, 9.23, 38.72], [3.49, 11.34, 38.72], [3.49, 11.34, 35.68], [1.32, 9.23, 35.68], [1.34, 9.23, 32.64], [3.5, 11.33, 32.68], [3.54, 11.46, 29.74], [1.34, 9.35, 29.67], [1.32, 5.01, 50.7], [3.48, 7.12, 50.75], [3.49, 7.12, 47.76], [1.32, 5.0, 47.79], [1.32, 5.0, 44.78], [3.49, 7.11, 44.78], [3.49, 7.11, 41.75], [1.32, 5.0, 41.75], [1.32, 5.0, 38.72], [3.49, 7.11, 38.72], [3.49, 7.11, 35.68], [1.32, 5.0, 35.68], [1.34, 4.99, 32.62], [3.5, 7.1, 32.51], [3.52, 7.11, 29.45], [1.37, 4.88, 29.56], [1.32, 0.78, 50.7], [3.48, 2.89, 50.75], [3.49, 2.89, 47.76], [1.32, 0.77, 47.79], [1.32, 0.77, 44.78], [3.49, 2.88, 44.78], [3.49, 2.88, 41.75], [1.32, 0.77, 41.75], [1.32, 0.77, 38.72], [3.49, 2.88, 38.72], [3.49, 2.88, 35.68], [1.32, 0.77, 35.68], [1.33, 0.73, 32.75], [3.49, 2.9, 32.69], [3.49, 2.71, 29.76], [1.19, 0.71, 29.95], [1.32, 17.7, 50.7], [3.48, 19.81, 50.75], [3.49, 19.81, 47.76], [1.32, 17.69, 47.79], [1.32, 17.68, 44.78], [3.49, 19.8, 44.78], [3.49, 19.8, 41.75], [1.32, 17.68, 41.75], [1.32, 17.68, 38.72], [3.49, 19.8, 38.72], [3.49, 19.8, 35.68], [1.32, 17.68, 35.68], [1.33, 17.7, 32.62], [3.48, 19.77, 32.65], [3.43, 19.91, 29.58], [1.34, 17.75, 29.62]], "largest_force_eV_per_A": 0.029}, "notes_on_the_results": {"warnings": ["r²SCAN all but closes LaP's gap, so its edges are less sure."]}, "run_times": ["structure search with the learned potential PET-MAD and D3 (152 atoms): 239 s on 16 vCPUs (AMD EPYC).", "r²SCAN+rVV10 potentials and edges of a bulk crystal in our DFT code, 2 runs (2 to 4 atoms): 5 to 6 s each on 16 vCPUs (AMD EPYC).", "HSE06 band edges of a bulk crystal in our DFT code, 2 runs (2 to 4 atoms): 6 to 26 s each on 16 vCPUs (AMD EPYC, Intel Xeon).", "r²SCAN+rVV10 relaxation of a slab in our DFT code, 3 runs (72 to 152 atoms): 80 to 1,397 s each on 16 vCPUs (AMD EPYC, Intel Xeon).", "r²SCAN+rVV10 single point of a slab in our DFT code, 3 runs (72 to 152 atoms): 53 to 1,001 s each on 16 vCPUs (AMD EPYC, Intel Xeon)."]}